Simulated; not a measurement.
{"formula": "Y3(SeO3)4F", "space_group": "P6_3", "property": "effective masses", "method": {"name": "r²SCAN without spin–orbit coupling or phonons, as the bare bands' conductivity masses, averaged over each edge's carriers at 300 K", "program": "The DFT code and BoltzTraP2 26.3.1"}, "notes": ["A carrier's mass is the harmonic mean over directions.", "The distance to the next band is the least at one k-point, among the states within 0.1 eV of the edge.", "Values are capped at 50 mₑ. A heavier mass is only rough, and the interpolation's noise can make it far too light.", "The remaining notes are on the crystal's structure and ground state.", "The gap in r²SCAN is typically 20 to 30% too narrow, by our tests."], "caution": "Some of these results are doubtful; see the notes after them.", "structure": {"cell": {"a": 10.061, "c": 7.198}, "sites": [["Y", "6c", 0.0704, 0.5249, 0], ["Se", "2b", "1/3", "2/3", 0.594], ["Se", "6c", 0.1371, 0.3013, 0.277], ["O", "6c", 0.0879, 0.4423, 0.2959], ["O", "6c", 0.0834, 0.7229, 0.435], ["O", "6c", 0.1315, 0.769, 0.071], ["O", "6c", 0.1607, 0.5454, 0.6988], ["F", "2b", "1/3", "2/3", 0.0298]], "relaxed_in": "r²SCAN", "starting_structure": "a guess, made by putting other elements into another crystal's structure, and relaxing or resizing it with learned potentials"}, "values": {"electron_mass_mₑ": 9.3, "electron_masses_by_direction_mₑ": {"in the ab plane": 10, "along c": 8.0}, "electron_density_of_states_mass_mₑ": 14, "effective_density_of_conduction_states_at_300_K_per_cm3": 1.3e+21, "conduction_bottom_at": "Γ", "distance_to_the_next_conduction_band_eV": 0.0, "hole_mass_mₑ": 18, "hole_masses_by_direction_mₑ": {"in the ab plane": "over 50", "along c": 7.5}, "hole_density_of_states_mass_mₑ": 20, "effective_density_of_valence_states_at_300_K_per_cm3": 2.2e+21, "valence_top_at": "M", "distance_to_the_next_valence_band_eV": 0.0}, "ground_state": {"method": "r²SCAN", "program": "dft", "energy_above_hull_meV_per_atom": 0, "magnetic_order": "none"}, "notes_on_the_results": {"notes": ["Holes, whose edge lies at M: 60 mₑ in the ab plane and 7.55 along c, with a harmonic mean of 18.1. Their density-of-states mass, with all bands and valleys, is 19.7 mₑ. At the edge's own wavevector, the next band lies 0.01 eV lower. Among the states within 0.1 eV of the edge, that vertical distance falls to zero.", "A check of the slopes at some points suggests that the interpolation makes the electrons about 8% too heavy."], "on_the_method": {"known_error": "We have no test on bands as narrow as its electrons' and holes', whose masses depend strongly on the functional, and whose real carriers often hop as small polarons."}}, "run_times": {"this_property": ["r²SCAN single point with band energies, 6 runs (40 atoms, 36 k-points): from 17 s (bands at 2 k-points) to 4.3 min (bands at 320 k-points) on 16 vCPUs (AMD EPYC), summing to 11 min.", "BoltzTraP2, band interpolation and Boltzmann transport (40 atoms, 17 bands, 141 irreducible k-points): 6 s on 4 vCPUs (AMD EPYC).", "Together these used 3.0 vCPU-hours."]}}